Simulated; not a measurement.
{"series": "On bare NiO(100), one Ni atom takes 2 Cl and then 1 of a neutral base", "what_changes": "the ligand", "about": "These values are gathered from the members' own records, and the series may have further members that aren't given here. A pair of members is compared in the methods that have both. The methods disagree on it if two put it in opposite orders, each by more than any stated margin, and it's otherwise too close to tell if one is within that margin. Signs are counted likewise. A percentage is null where the mean size is within the margin. Agreement between methods doesn't show that they're right.", "quantities": [{"quantity": "the energy to take up the last ligand, in eV", "methods_and_checks": ["A model of a step in thermal atomic layer etching. Materials and reagents are varied systematically, so this pair needn't be a known or workable etch. Each value is the energy of its equation's right side less the left, so a large positive one is a very unfavourable step. What isn't in square brackets is a gas. Each gas is the one written molecule, though some would condense or form dimers, as those of Al and Ga do strongly. Plane-wave PAW DFT, with no zero-point terms. Learned potentials proposed the structures, r²SCAN+rVV10 converged them, and any other method is a single point on those. RPBE has no dispersion term, so can put a state that dispersion binds, as it does a large adsorbed molecule, far too high. This sort of step hasn't been checked against measurements on surfaces. With two or more ligands on the atom, one search alone can miss a far lower form. "], "members": [{"member": "CO", "note": "[Ni with 2 Cl, 2 H] + CO → [Ni with 2 Cl and 1 CO, 2 H]. With 2 Cl and 1 CO, the Ni atom has moved 3.2 Å from its site, and is already partly removed. By a learned potential, the surface with 2 Cl and 1 CO on its Ni atom and 2 H on its O atoms is metastable by about 0.4 eV. HSE06-D3(BJ) is less sure here.", "r²SCAN+rVV10": -0.83, "HSE06-D3(BJ)": 0.2, "rev-vdW-DF2": -1.47, "RPBE": -0.79}, {"member": "NH₃", "note": "[Ni with 2 Cl, 2 H] + NH₃ → [Ni with 2 Cl and 1 NH₃, 2 H]. HSE06-D3(BJ) is less sure here.", "r²SCAN+rVV10": -1.11, "HSE06-D3(BJ)": -0.99, "rev-vdW-DF2": -0.94, "RPBE": -0.39, "ωB97M-V": -1.06}, {"member": "PMe₃", "note": "[Ni with 2 Cl, 2 H] + PMe₃ → [Ni with 2 Cl and 1 PMe₃, 2 H]. PMe₃ is trimethylphosphine. HSE06-D3(BJ) is less sure here. Its own record lists a doubt.", "r²SCAN+rVV10": -1.7, "HSE06-D3(BJ)": -1.58, "rev-vdW-DF2": -1.66, "RPBE": -0.52, "ωB97M-V": -1.47}, {"member": "TMEDA", "note": "[Ni with 2 Cl, 2 H] + TMEDA → [Ni with 2 Cl and 1 TMEDA, 2 H]. TMEDA is tetramethylethylenediamine. HSE06-D3(BJ) is less sure here.", "r²SCAN+rVV10": -2.14, "HSE06-D3(BJ)": -1.88, "rev-vdW-DF2": -1.83, "RPBE": 0.28, "ωB97M-V": -2.14}, {"member": "py", "note": "[Ni with 2 Cl, 2 H] + pyridine → [Ni with 2 Cl and 1 py, 2 H]. py is pyridine. HSE06-D3(BJ) is less sure here.", "r²SCAN+rVV10": -1.52, "HSE06-D3(BJ)": -1.4, "rev-vdW-DF2": -1.33, "RPBE": -0.12, "ωB97M-V": -1.45}], "agreement": {"margin": 0.03, "all methods but RPBE": {"on_each_member's_sign": {"agree": 4, "disagree": 1}, "on_each_pair's_order": {"agree": 7, "disagree": 2, "too_close_to_tell": 1}}, "all methods": {"on_each_member's_sign": {"agree": 3, "disagree": 2}, "on_each_pair's_order": {"agree": 1, "disagree": 8, "too_close_to_tell": 1}}, "HSE06-D3(BJ) against r²SCAN+rVV10": {"on_each_member's_sign": {"agree": 4, "disagree": 1}, "on_each_pair's_order": {"agree": 10, "disagree": 0}, "mean_difference": 0.33, "mean_absolute_difference_as_percent_of_the_mean_size": 22.6, "mean_absolute_difference_in_changes_between_members_as_percent_of_their_mean_size": 61.1}, "rev-vdW-DF2 against r²SCAN+rVV10": {"on_each_member's_sign": {"agree": 5, "disagree": 0}, "on_each_pair's_order": {"agree": 8, "disagree": 2}, "mean_difference": 0.014, "mean_absolute_difference_as_percent_of_the_mean_size": 18.5, "mean_absolute_difference_in_changes_between_members_as_percent_of_their_mean_size": 63.9}, "ωB97M-V against r²SCAN+rVV10": {"on_each_member's_sign": {"agree": 4, "disagree": 0}, "on_each_pair's_order": {"agree": 5, "disagree": 0, "too_close_to_tell": 1}, "mean_difference": 0.0875, "mean_absolute_difference_as_percent_of_the_mean_size": 5.4, "mean_absolute_difference_in_changes_between_members_as_percent_of_their_mean_size": 21.7}, "RPBE against r²SCAN+rVV10": {"on_each_member's_sign": {"agree": 4, "disagree": 1}, "on_each_pair's_order": {"agree": 2, "disagree": 8}, "mean_difference": 1.15, "mean_absolute_difference_as_percent_of_the_mean_size": 78.9, "mean_absolute_difference_in_changes_between_members_as_percent_of_their_mean_size": 169.5}}}, {"quantity": "the energy for the atom to leave with its ligands, in eV", "methods_and_checks": ["A model of a step in thermal atomic layer etching. Materials and reagents are varied systematically, so this pair needn't be a known or workable etch. Each value is the energy of its equation's right side less the left, so a large positive one is a very unfavourable step. What isn't in square brackets is a gas. Each gas is the one written molecule, though some would condense or form dimers, as those of Al and Ga do strongly. Plane-wave PAW DFT, with no zero-point terms. Learned potentials proposed the structures, r²SCAN+rVV10 converged them, and any other method is a single point on those. RPBE has no dispersion term, so can put a state that dispersion binds, as it does a large adsorbed molecule, far too high. This sort of step hasn't been checked against measurements on surfaces. With two or more ligands on the atom, one search alone can miss a far lower form. "], "members": [{"member": "CO", "note": "[Ni with 2 Cl and 1 CO, 2 H] → [vacancy, 2 H] + NiCl₂(CO). With 2 Cl and 1 CO, the Ni atom has moved 3.2 Å from its site, and is already partly removed. In r²SCAN+rVV10 another spin of NiCl₂(CO) lies within 0.3 eV, which the other methods didn't calculate and may prefer. By a learned potential, the surface with 2 Cl and 1 CO on its Ni atom and 2 H on its O atoms is metastable by about 0.4 eV. HSE06-D3(BJ) is less sure here.", "r²SCAN+rVV10": 3.14, "HSE06-D3(BJ)": 2.48, "rev-vdW-DF2": 3.11, "RPBE": 1.49}, {"member": "NH₃", "note": "[Ni with 2 Cl and 1 NH₃, 2 H] → [vacancy, 2 H] + NiCl₂(NH₃). HSE06-D3(BJ) is less sure here.", "r²SCAN+rVV10": 2.99, "HSE06-D3(BJ)": 2.97, "rev-vdW-DF2": 2.39, "RPBE": 0.89, "ωB97M-V": 2.86}, {"member": "PMe₃", "note": "[Ni with 2 Cl and 1 PMe₃, 2 H] → [vacancy, 2 H] + NiCl₂(PMe₃). In r²SCAN+rVV10 another spin of NiCl₂(PMe₃) lies within 0.3 eV, which the other methods didn't calculate and may prefer. The Ni ion's spin changes, on which methods differ much. HSE06-D3(BJ) is less sure here. Its own record lists a doubt.", "r²SCAN+rVV10": 3.17, "HSE06-D3(BJ)": 3.44, "rev-vdW-DF2": 2.21, "RPBE": 0.49, "ωB97M-V": 3.24}, {"member": "TMEDA", "note": "[Ni with 2 Cl and 1 TMEDA, 2 H] → [vacancy, 2 H] + NiCl₂(TMEDA). HSE06-D3(BJ) is less sure here.", "r²SCAN+rVV10": 2.84, "HSE06-D3(BJ)": 2.77, "rev-vdW-DF2": 2.36, "RPBE": -0.21, "ωB97M-V": 2.73}, {"member": "py", "note": "[Ni with 2 Cl and 1 py, 2 H] → [vacancy, 2 H] + NiCl₂(py). HSE06-D3(BJ) is less sure here.", "r²SCAN+rVV10": 3.24, "HSE06-D3(BJ)": 3.21, "rev-vdW-DF2": 2.63, "RPBE": 0.59, "ωB97M-V": 3.09}], "agreement": {"margin": 0.03, "all methods but RPBE": {"on_each_member's_sign": {"agree": 5, "disagree": 0}, "on_each_pair's_order": {"agree": 2, "disagree": 7, "too_close_to_tell": 1}}, "all methods": {"on_each_member's_sign": {"agree": 4, "disagree": 1}, "on_each_pair's_order": {"agree": 1, "disagree": 8, "too_close_to_tell": 1}}, "HSE06-D3(BJ) against r²SCAN+rVV10": {"on_each_member's_sign": {"agree": 5, "disagree": 0}, "on_each_pair's_order": {"agree": 6, "disagree": 3, "too_close_to_tell": 1}, "mean_difference": -0.102, "mean_absolute_difference_as_percent_of_the_mean_size": 6.8, "mean_absolute_difference_in_changes_between_members_as_percent_of_their_mean_size": 194.9}, "rev-vdW-DF2 against r²SCAN+rVV10": {"on_each_member's_sign": {"agree": 5, "disagree": 0}, "on_each_pair's_order": {"agree": 5, "disagree": 3, "too_close_to_tell": 2}, "mean_difference": -0.536, "mean_absolute_difference_as_percent_of_the_mean_size": 17.4, "mean_absolute_difference_in_changes_between_members_as_percent_of_their_mean_size": 203.1}, "ωB97M-V against r²SCAN+rVV10": {"on_each_member's_sign": {"agree": 4, "disagree": 0}, "on_each_pair's_order": {"agree": 5, "disagree": 1}, "mean_difference": -0.08, "mean_absolute_difference_as_percent_of_the_mean_size": 3.8, "mean_absolute_difference_in_changes_between_members_as_percent_of_their_mean_size": 49.3}, "RPBE against r²SCAN+rVV10": {"on_each_member's_sign": {"agree": 4, "disagree": 1}, "on_each_pair's_order": {"agree": 6, "disagree": 3, "too_close_to_tell": 1}, "mean_difference": -2.43, "mean_absolute_difference_as_percent_of_the_mean_size": 78.9, "mean_absolute_difference_in_changes_between_members_as_percent_of_their_mean_size": 344.9}}}, {"quantity": "the energy of the whole removal from this site, in eV", "methods_and_checks": ["A model of a step in thermal atomic layer etching. Materials and reagents are varied systematically, so this pair needn't be a known or workable etch. Each value is the energy of its equation's right side less the left, so a large positive one is a very unfavourable step. What isn't in square brackets is a gas. Each gas is the one written molecule, though some would condense or form dimers, as those of Al and Ga do strongly. Plane-wave PAW DFT, with no zero-point terms. Learned potentials proposed the structures, r²SCAN+rVV10 converged them, and any other method is a single point on those. RPBE has no dispersion term, so can put a state that dispersion binds, as it does a large adsorbed molecule, far too high. This sort of step hasn't been checked against measurements on surfaces. With two or more ligands on the atom, one search alone can miss a far lower form. "], "members": [{"member": "CO", "note": "[surface] + 2 HCl + CO → [vacancy, 2 H] + NiCl₂(CO). In r²SCAN+rVV10 another spin of NiCl₂(CO) lies within 0.3 eV, which the other methods didn't calculate and may prefer. HSE06-D3(BJ) is less sure here.", "r²SCAN+rVV10": -0.19, "HSE06-D3(BJ)": 0.15, "rev-vdW-DF2": -0.68, "RPBE": -0.73, "ωB97M-V": 0.44}, {"member": "NH₃", "note": "[surface] + 2 HCl + NH₃ → [vacancy, 2 H] + NiCl₂(NH₃). HSE06-D3(BJ) is less sure here.", "r²SCAN+rVV10": -0.63, "HSE06-D3(BJ)": -0.56, "rev-vdW-DF2": -0.87, "RPBE": -0.92, "ωB97M-V": -0.45}, {"member": "PMe₃", "note": "[surface] + 2 HCl + PMe₃ → [vacancy, 2 H] + NiCl₂(PMe₃). In r²SCAN+rVV10 another spin of NiCl₂(PMe₃) lies within 0.3 eV, which the other methods didn't calculate and may prefer. The Ni ion's spin changes, on which methods differ much. HSE06-D3(BJ) is less sure here. Its own record lists a doubt.", "r²SCAN+rVV10": -1.04, "HSE06-D3(BJ)": -0.68, "rev-vdW-DF2": -1.76, "RPBE": -1.45, "ωB97M-V": -0.48}, {"member": "TMEDA", "note": "[surface] + 2 HCl + TMEDA → [vacancy, 2 H] + NiCl₂(TMEDA). HSE06-D3(BJ) is less sure here.", "r²SCAN+rVV10": -1.81, "HSE06-D3(BJ)": -1.65, "rev-vdW-DF2": -1.79, "RPBE": -1.35, "ωB97M-V": -1.66}, {"member": "py", "note": "[surface] + 2 HCl + pyridine → [vacancy, 2 H] + NiCl₂(py). HSE06-D3(BJ) is less sure here.", "r²SCAN+rVV10": -0.79, "HSE06-D3(BJ)": -0.72, "rev-vdW-DF2": -1.01, "RPBE": -0.95, "ωB97M-V": -0.61}], "agreement": {"margin": 0.03, "all methods but RPBE": {"on_each_member's_sign": {"agree": 4, "disagree": 1}, "on_each_pair's_order": {"agree": 7, "disagree": 1, "too_close_to_tell": 2}}, "all methods": {"on_each_member's_sign": {"agree": 4, "disagree": 1}, "on_each_pair's_order": {"agree": 6, "disagree": 2, "too_close_to_tell": 2}}, "HSE06-D3(BJ) against r²SCAN+rVV10": {"on_each_member's_sign": {"agree": 4, "disagree": 1}, "on_each_pair's_order": {"agree": 9, "disagree": 1}, "mean_difference": 0.2, "mean_absolute_difference_as_percent_of_the_mean_size": 22.4, "mean_absolute_difference_in_changes_between_members_as_percent_of_their_mean_size": 23.3}, "rev-vdW-DF2 against r²SCAN+rVV10": {"on_each_member's_sign": {"agree": 5, "disagree": 0}, "on_each_pair's_order": {"agree": 9, "disagree": 0, "too_close_to_tell": 1}, "mean_difference": -0.33, "mean_absolute_difference_as_percent_of_the_mean_size": 37.9, "mean_absolute_difference_in_changes_between_members_as_percent_of_their_mean_size": 47.9}, "ωB97M-V against r²SCAN+rVV10": {"on_each_member's_sign": {"agree": 4, "disagree": 1}, "on_each_pair's_order": {"agree": 8, "disagree": 1, "too_close_to_tell": 1}, "mean_difference": 0.34, "mean_absolute_difference_as_percent_of_the_mean_size": 38.1, "mean_absolute_difference_in_changes_between_members_as_percent_of_their_mean_size": 36.7}, "RPBE against r²SCAN+rVV10": {"on_each_member's_sign": {"agree": 5, "disagree": 0}, "on_each_pair's_order": {"agree": 8, "disagree": 1, "too_close_to_tell": 1}, "mean_difference": -0.188, "mean_absolute_difference_as_percent_of_the_mean_size": 41.7, "mean_absolute_difference_in_changes_between_members_as_percent_of_their_mean_size": 61.6}}}, {"quantity": "the energy of the whole removal from the bulk crystal, in eV", "methods_and_checks": ["A model of a step in thermal atomic layer etching. Materials and reagents are varied systematically, so this pair needn't be a known or workable etch. Each value is the energy of its equation's right side less the left, so a large positive one is a very unfavourable step. What isn't in square brackets is a gas. Each gas is the one written molecule, though some would condense or form dimers, as those of Al and Ga do strongly. Plane-wave PAW DFT, with no zero-point terms. Learned potentials proposed the structures, r²SCAN+rVV10 converged them, and any other method is a single point on those. RPBE has no dispersion term, so can put a state that dispersion binds, as it does a large adsorbed molecule, far too high. This sort of step hasn't been checked against measurements on surfaces. With two or more ligands on the atom, one search alone can miss a far lower form. "], "members": [{"member": "CO", "note": "[Ni's share of the crystal] + 2 HCl + CO → NiCl₂(CO) + H₂O. In r²SCAN+rVV10 another spin of NiCl₂(CO) lies within 0.3 eV, which the other methods didn't calculate and may prefer.", "r²SCAN+rVV10": 0.22, "HSE06-D3(BJ)": 0.35, "rev-vdW-DF2": -0.35, "RPBE": -1.03, "ωB97M-V": 0.69}, {"member": "NH₃", "note": "[Ni's share of the crystal] + 2 HCl + NH₃ → NiCl₂(NH₃) + H₂O.", "r²SCAN+rVV10": -0.21, "HSE06-D3(BJ)": -0.35, "rev-vdW-DF2": -0.54, "RPBE": -1.23, "ωB97M-V": -0.2}, {"member": "PMe₃", "note": "[Ni's share of the crystal] + 2 HCl + PMe₃ → NiCl₂(PMe₃) + H₂O. In r²SCAN+rVV10 another spin of NiCl₂(PMe₃) lies within 0.3 eV, which the other methods didn't calculate and may prefer. The Ni ion's spin changes, on which methods differ much. Its own record lists a doubt.", "r²SCAN+rVV10": -0.62, "HSE06-D3(BJ)": -0.48, "rev-vdW-DF2": -1.43, "RPBE": -1.75, "ωB97M-V": -0.23}, {"member": "TMEDA", "note": "[Ni's share of the crystal] + 2 HCl + TMEDA → NiCl₂(TMEDA) + H₂O.", "r²SCAN+rVV10": -1.39, "HSE06-D3(BJ)": -1.44, "rev-vdW-DF2": -1.46, "RPBE": -1.66, "ωB97M-V": -1.41}, {"member": "py", "note": "[Ni's share of the crystal] + 2 HCl + pyridine → NiCl₂(py) + H₂O.", "r²SCAN+rVV10": -0.37, "HSE06-D3(BJ)": -0.51, "rev-vdW-DF2": -0.69, "RPBE": -1.25, "ωB97M-V": -0.36}], "agreement": {"margin": 0.03, "all methods but RPBE": {"on_each_member's_sign": {"agree": 4, "disagree": 1}, "on_each_pair's_order": {"agree": 7, "disagree": 1, "too_close_to_tell": 2}}, "all methods": {"on_each_member's_sign": {"agree": 4, "disagree": 1}, "on_each_pair's_order": {"agree": 6, "disagree": 2, "too_close_to_tell": 2}}, "HSE06-D3(BJ) against r²SCAN+rVV10": {"on_each_member's_sign": {"agree": 5, "disagree": 0}, "on_each_pair's_order": {"agree": 9, "disagree": 0, "too_close_to_tell": 1}, "mean_difference": -0.012, "mean_absolute_difference_as_percent_of_the_mean_size": 21.4, "mean_absolute_difference_in_changes_between_members_as_percent_of_their_mean_size": 22.9}, "rev-vdW-DF2 against r²SCAN+rVV10": {"on_each_member's_sign": {"agree": 4, "disagree": 1}, "on_each_pair's_order": {"agree": 9, "disagree": 0, "too_close_to_tell": 1}, "mean_difference": -0.42, "mean_absolute_difference_as_percent_of_the_mean_size": 74.7, "mean_absolute_difference_in_changes_between_members_as_percent_of_their_mean_size": 47.7}, "ωB97M-V against r²SCAN+rVV10": {"on_each_member's_sign": {"agree": 5, "disagree": 0}, "on_each_pair's_order": {"agree": 8, "disagree": 1, "too_close_to_tell": 1}, "mean_difference": 0.172, "mean_absolute_difference_as_percent_of_the_mean_size": 32.0, "mean_absolute_difference_in_changes_between_members_as_percent_of_their_mean_size": 37.5}, "RPBE against r²SCAN+rVV10": {"on_each_member's_sign": {"agree": 4, "disagree": 1}, "on_each_pair's_order": {"agree": 8, "disagree": 1, "too_close_to_tell": 1}, "mean_difference": -0.91, "mean_absolute_difference_as_percent_of_the_mean_size": 161.9, "mean_absolute_difference_in_changes_between_members_as_percent_of_their_mean_size": 60.9}}}]}